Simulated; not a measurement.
{"property": "migration barrier, by several methods", "host": "SiGe", "host_structure": "ordered zinc-blende", "defect": "interstitial Zn", "charge": 0, "unpaired_electrons": 0, "definition": "The highest point of the lowest path that was found on which the guest can travel without end in at least one direction, counted from the defect's lowest form (a form is a relaxed local minimum), at a fixed charge and spin. As for diffusion in equilibrium, the path needn't pass through that form, though a guest that starts there has to get out of it first. The guest may take a host atom's site while that atom stays beside it (within 3.3 Å for the lowest form, unless the path has a lower one, and about 4.7 Å on the way, or 0.3 Å more in the larger cell). It leaves out the energy to form the defect, and any trapping at others. That path is r²SCAN's, for travel in all three dimensions. A rough first look in r²SCAN tried the charges +2 and 0. This one was taken as the lowest of those over part of the gap. It needn't be the stable one at a given Fermi level.", "in_every_method": "The structures are r²SCAN's, in fixed supercells on the host's r²SCAN lattice, and the other methods' values are at those. A method shares the doubts of those that it builds on. There is no zero-point, thermal or spin–orbit term, and the two functionals have no added dispersion term. The values are for supercells with no spin polarisation, and a state with opposite moments on two parts of the defect can be lower.", "check_against_measurements": "The measured barriers were of guests and vacancies, mostly in silicon, all under 2.1 eV, and none of a halogen. RPA+ and CCSD(T) came no nearer than r²SCAN. The search can miss a lower form or path, which no later method would mend, and a measured barrier can include trapping or be along a harder direction.", "methods": [{"method": "r²SCAN", "program": "dft", "how": "Plane-wave PAW DFT, on the host's r²SCAN lattice, with the supercell fixed and all atoms free. Forms were relaxed from many starts and joined by climbing-image elastic bands, in r²SCAN at 420 eV, in 64 sites with 2×2×2 k-points. The search then went on from its low forms and hops in 216 sites with one mean-value k-point. In all it took 81 relaxations and 55 bands in r²SCAN. r²SCAN's barrier is from single points on the deciding structures, at 520 eV with 2×2×2 k-points. Those runs were made earlier, and aren't among the times below.", "known_error": "It missed 20 measured barriers in covalent semiconductors by 0.11 eV on average (at worst 0.75 too low).", "barrier_eV": 1.04}, {"method": "HSE06", "program": "dft", "how": "r²SCAN's value, plus the change from r²SCAN to HSE06 in self-consistent single points, in 64 sites at 520 eV with 2×2×2 k-points.", "known_error": "It missed 20 measured barriers in covalent semiconductors by 0.14 eV on average (at worst 0.76 too low).", "barrier_eV": 1.1}, {"method": "RPA+ on r²SCAN's orbitals", "program": "dft", "how": "r²SCAN's value, plus the change from r²SCAN to exact exchange with random-phase correlation and a local short-range correction, evaluated once on r²SCAN's orbitals. That is for the whole cell of 64 sites at 500 eV, without the cores' correlation, at the one k-point (½, ½, 0).", "known_error": "It missed 19 measured barriers in covalent semiconductors by 0.11 eV on average (at worst 0.78 too low). Another k-point moved its change by up to 0.24 eV in a test with a small gap, and by 0.03 or less in four others.", "doubts": ["Some of these results are doubtful; see the notes after them."], "barrier_eV": 1.0, "each_run_with_its_scf": ["15.1 minutes on 32 vCPUs, with 18 GiB", "16.0 minutes on 32 vCPUs, with 18 GiB"], "notes_on_the_results": {"doubts": ["r²SCAN's gap at that k-point is only 0.21 eV in one structure, and the RPA is unsure at small gaps."]}}, {"method": "RPA+ on HSE06's orbitals", "program": "dft", "how": "HSE06's value, plus the change from HSE06 to exact exchange with random-phase correlation and a local short-range correction, evaluated once on HSE06's orbitals. That is for the whole cell of 64 sites at 500 eV, without the cores' correlation, at the one k-point (½, ½, 0).", "known_error": "It missed 20 measured barriers in covalent semiconductors by 0.11 eV on average (at worst 0.77 too low). Other k-points moved its change by up to 0.05 eV in five hops in Si and Ge.", "doubts": ["Some of these results are doubtful; see the notes after them."], "barrier_eV": 1.03, "each_run_with_its_scf": ["20.6 minutes on 32 vCPUs, with 24 GiB", "21.6 minutes on 32 vCPUs, with 24 GiB"], "notes_on_the_results": {"doubts": ["HSE06's gap at that k-point is only 0.38 eV in one structure, and the RPA is unsure at small gaps.", "The program warned of gap_may_close, as given below."]}}, {"method": "CCSD(T) embedded in RPA+", "program": "dft", "how": "The value in RPA+ on HSE06's orbitals, plus the change when coupled cluster with singles, doubles and perturbative triples replaces it for 66 electrons on and around 1 Zn, 4 Si and 3 Ge, in the same cell and at the same k-point. It keeps about 8 to 11 virtual natural orbitals for each occupied one, with an MP2 correction for more. The rest of the crystal stays in RPA+.", "known_error": "It missed 20 measured barriers in covalent semiconductors by 0.11 eV on average (at worst 0.73 too low). A larger region or more virtual orbitals moved it by up to 0.03 eV in five simple closed-shell hops.", "doubts": ["Some of these results are doubtful; see the notes after them."], "barrier_eV": 0.94, "each_run_with_its_scf_and_rpa": ["30.9 minutes on 60 vCPUs, with 54 GiB", "60.0 minutes on 60 vCPUs, with 55 GiB"], "notes_on_the_results": {"doubts": ["The region's orbitals weren't clearly set apart from the rest in both structures, so the two regions may not be alike.", "The program warned of embedding_orbital_count_uncertain and gap_may_close, as given below."]}}], "warnings_in_those_runs": {"gap_may_close": "In an SCF for embedding: The band gap may be spurious or overestimated because this calculation uses exact exchange with too few k-points.", "correlation_precision": "With these settings, the correlated method runs partly below double precision.", "embedding_orbital_count_uncertain": "The ccsd_t region doesn't have a well-defined number of occupied orbitals, so its energy can jump between runs."}, "structures": {"about": "r²SCAN's places in the smaller cell, in Å, of the atoms near the change, at the minimum and then at the saddle, where like atoms are paired by nearness. The saddle needn't lie beside the minimum, so the arrows needn't show a single hop, and an atom's periodic image may be nearer to the guest than the place that is shown. A star marks CCSD(T)'s region.", "unit_cell_ang": [[5.545, 0.0, 0.0], [0.0, 5.545, 0.0], [0.0, 0.0, 5.545]], "supercell_ang": [[0.0, 0.0, 11.09], [11.09, 0.0, 0.0], [0.0, 11.09, 0.0]], "atoms": ["Zn* 0.00 0.00 0.00 → -0.78 0.78 0.79", "Si* -1.42 -1.43 1.42 → -1.42 -1.46 1.43", "Si* -1.42 1.42 -1.42 → -1.43 1.42 -1.46", "Si* 1.43 1.42 1.42 → 1.46 1.42 1.43", "Si* 1.42 -1.43 -1.42 → 1.36 -1.36 -1.36", "Ge* 0.00 2.82 0.00 → 0.10 2.92 -0.09", "Ge* -2.82 -0.01 0.00 → -2.93 -0.10 -0.09", "Ge* 0.00 -0.01 2.83 → 0.09 -0.10 2.93", "Ge 0.00 -0.01 -2.83 → 0.00 0.00 -2.78", "Ge 2.83 -0.01 0.00 → 2.78 0.00 0.01", "Ge 0.00 -2.83 0.00 → 0.00 -2.78 0.01"]}, "run_times": ["r²SCAN single point, in the DFT code, 2 runs (65 atoms): 19 to 20 s each on 16 vCPUs (AMD EPYC).", "HSE06 single point, in the DFT code, 2 runs (65 atoms): 119 to 183 s each on 16 vCPUs (AMD EPYC).", "RPA+ single point on r²SCAN's orbitals, in the DFT code, 2 runs (65 atoms): 904 to 961 s each on 32 vCPUs (AMD EPYC).", "RPA+ single point on HSE06's orbitals, in the DFT code, 2 runs (65 atoms): 1,237 to 1,296 s each on 32 vCPUs (AMD EPYC).", "CCSD(T) within RPA+ single point on HSE06's orbitals, in the DFT code, 2 runs (65 atoms): 1,856 to 3,599 s each on 60 vCPUs (AMD EPYC, Intel Xeon)."]}